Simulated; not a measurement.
{"series": "Diffusion of P along the Σ3 (112)[1-10] symmetric tilt boundary of metals", "what_changes": "the host", "about": "These values are gathered from the members' own records, and the series may have further members that aren't given here. A pair of members is compared in the methods that have both. The methods disagree on it if two put it in opposite orders, each by more than any stated margin, and it's otherwise too close to tell if one is within that margin. Signs are counted likewise. A percentage is null where the mean size is within the margin. Agreement between methods doesn't show that they're right.", "quantities": [{"quantity": "activation energy in the easiest direction, in eV", "methods_and_checks": [{"for": ["Al (fcc)", "Cu (fcc)", "Mo (bcc)", "Rh (fcc)", "W (bcc)", "Ir (fcc)"], "about": "r²SCAN forms and saddles in the DFT code, from a learned potential's search, with the other methods as single points on those structures, scaled to their own lattices. They're at 0 K, with one defect in a small periodic cell. Each activation energy counts from the lowest state in its own cell, so a boundary that binds the mover can have a higher one than the crystal and still carry more. H, B, C, N and O were made to travel only as interstitials. This sort missed its lab check, of activation energies in metals. Differences between guests in one metal were off by 0.41 eV, or 148% of their measured size. Differences between metals' self-diffusion were off by 0.50 eV, or 54% of their measured size. Most guests' measurements are of the triple product, which includes segregation, and were compared with the route's top over the guest in the perfect crystal. The median of three of our higher-energy boundaries stood for a polycrystal. Each was taken in its easiest direction, though a real polycrystal needs the harder ones too."}, {"for": ["Co (fcc)", "Ni (fcc)"], "about": "Each activation energy counts from the lowest state in its own cell, so a boundary that binds the mover can have a higher one than the crystal and still carry more. H, B, C, N and O were made to travel only as interstitials. This sort missed its lab check, of activation energies in metals. Differences between guests in one metal were off by 0.41 eV, or 148% of their measured size. Differences between metals' self-diffusion were off by 0.50 eV, or 54% of their measured size. Most guests' measurements are of the triple product, which includes segregation, and were compared with the route's top over the guest in the perfect crystal. The median of three of our higher-energy boundaries stood for a polycrystal. Each was taken in its easiest direction, though a real polycrystal needs the harder ones too."}], "members": [{"member": "Al (fcc)", "r²SCAN": 0.1, "PBEsol": 0.06, "RPBE": 0.11}, {"member": "Co (fcc)"}, {"member": "Ni (fcc)"}, {"member": "Cu (fcc)", "note": "For P in place of Cu, with one Cu vacancy, at the boundary: in this narrow cell it can travel through its periodic image, by a closed row of displaced atoms or by leaving a part of itself behind, which is no lone defect's route. Such forms, and the hops whose proposed paths do so, were set aside. For P as an interstitial, or on a site beside an interstitial Cu atom, at the boundary: in its lowest form the two sides have sheared by 0.5 Å, which one defect couldn't do to a wide boundary, so its energy depends on the cell's coverage.", "r²SCAN": 1.09, "PBEsol": 1.17, "RPBE": 0.88}, {"member": "Mo (bcc)", "r²SCAN": 3.2, "PBEsol": 3.3, "RPBE": 2.95}, {"member": "Rh (fcc)", "r²SCAN": 1.18, "PBEsol": 1.27, "RPBE": 1.1}, {"member": "W (bcc)", "note": "For P in place of W, with one W vacancy, at the boundary: in this narrow cell it can travel through its periodic image, by a closed row of displaced atoms or by leaving a part of itself behind, which is no lone defect's route. Such forms, and the hops whose proposed paths do so, were set aside, though one such form lies 0.05 eV lower in r²SCAN, at the relaxations' settings. ", "r²SCAN": 3.84, "PBEsol": 3.97, "RPBE": 3.59}, {"member": "Ir (fcc)", "r²SCAN": 1.16, "PBEsol": 1.22, "RPBE": 1.07}]}, {"quantity": "segregation energy of the lowest state, in eV (negative where it's bound)", "methods_and_checks": [{"for": ["Al (fcc)", "Cu (fcc)", "Mo (bcc)", "Rh (fcc)", "W (bcc)", "Ir (fcc)"], "about": "r²SCAN forms and saddles in the DFT code, from a learned potential's search, with the other methods as single points on those structures, scaled to their own lattices. They're at 0 K, with one defect in a small periodic cell. Each activation energy counts from the lowest state in its own cell, so a boundary that binds the mover can have a higher one than the crystal and still carry more. H, B, C, N and O were made to travel only as interstitials. This sort missed its lab check, of activation energies in metals. Differences between guests in one metal were off by 0.41 eV, or 148% of their measured size. Differences between metals' self-diffusion were off by 0.50 eV, or 54% of their measured size. Most guests' measurements are of the triple product, which includes segregation, and were compared with the route's top over the guest in the perfect crystal. The median of three of our higher-energy boundaries stood for a polycrystal. Each was taken in its easiest direction, though a real polycrystal needs the harder ones too."}, {"for": ["Co (fcc)", "Ni (fcc)"], "about": "Each activation energy counts from the lowest state in its own cell, so a boundary that binds the mover can have a higher one than the crystal and still carry more. H, B, C, N and O were made to travel only as interstitials. This sort missed its lab check, of activation energies in metals. Differences between guests in one metal were off by 0.41 eV, or 148% of their measured size. Differences between metals' self-diffusion were off by 0.50 eV, or 54% of their measured size. Most guests' measurements are of the triple product, which includes segregation, and were compared with the route's top over the guest in the perfect crystal. The median of three of our higher-energy boundaries stood for a polycrystal. Each was taken in its easiest direction, though a real polycrystal needs the harder ones too."}], "members": [{"member": "Al (fcc)", "r²SCAN": -0.42, "PBEsol": -0.27, "RPBE": -0.38}, {"member": "Co (fcc)"}, {"member": "Ni (fcc)"}, {"member": "Cu (fcc)", "note": "For P in place of Cu, with one Cu vacancy, at the boundary: in this narrow cell it can travel through its periodic image, by a closed row of displaced atoms or by leaving a part of itself behind, which is no lone defect's route. Such forms, and the hops whose proposed paths do so, were set aside. For P as an interstitial, or on a site beside an interstitial Cu atom, at the boundary: in its lowest form the two sides have sheared by 0.5 Å, which one defect couldn't do to a wide boundary, so its energy depends on the cell's coverage.", "r²SCAN": -0.34, "PBEsol": -0.33, "RPBE": -0.3}, {"member": "Mo (bcc)", "r²SCAN": -0.47, "PBEsol": -0.39, "RPBE": -0.43}, {"member": "Rh (fcc)", "r²SCAN": -1.41, "PBEsol": -1.27, "RPBE": -1.41}, {"member": "W (bcc)", "note": "For P in place of W, with one W vacancy, at the boundary: in this narrow cell it can travel through its periodic image, by a closed row of displaced atoms or by leaving a part of itself behind, which is no lone defect's route. Such forms, and the hops whose proposed paths do so, were set aside, though one such form lies 0.05 eV lower in r²SCAN, at the relaxations' settings. ", "r²SCAN": -0.73, "PBEsol": -0.58, "RPBE": -0.61}, {"member": "Ir (fcc)", "r²SCAN": -1.37, "PBEsol": -1.23, "RPBE": -1.26}]}, {"quantity": "activation energy in the easiest direction less the perfect crystal's, in eV", "methods_and_checks": [{"for": ["Al (fcc)", "Cu (fcc)", "Mo (bcc)", "Rh (fcc)", "W (bcc)", "Ir (fcc)"], "about": "r²SCAN forms and saddles in the DFT code, from a learned potential's search, with the other methods as single points on those structures, scaled to their own lattices. They're at 0 K, with one defect in a small periodic cell. Each activation energy counts from the lowest state in its own cell, so a boundary that binds the mover can have a higher one than the crystal and still carry more. H, B, C, N and O were made to travel only as interstitials. This sort missed its lab check, of activation energies in metals. Differences between guests in one metal were off by 0.41 eV, or 148% of their measured size. Differences between metals' self-diffusion were off by 0.50 eV, or 54% of their measured size. Most guests' measurements are of the triple product, which includes segregation, and were compared with the route's top over the guest in the perfect crystal. The median of three of our higher-energy boundaries stood for a polycrystal. Each was taken in its easiest direction, though a real polycrystal needs the harder ones too."}, {"for": ["Co (fcc)", "Ni (fcc)"], "about": "Each activation energy counts from the lowest state in its own cell, so a boundary that binds the mover can have a higher one than the crystal and still carry more. H, B, C, N and O were made to travel only as interstitials. This sort missed its lab check, of activation energies in metals. Differences between guests in one metal were off by 0.41 eV, or 148% of their measured size. Differences between metals' self-diffusion were off by 0.50 eV, or 54% of their measured size. Most guests' measurements are of the triple product, which includes segregation, and were compared with the route's top over the guest in the perfect crystal. The median of three of our higher-energy boundaries stood for a polycrystal. Each was taken in its easiest direction, though a real polycrystal needs the harder ones too."}], "members": [{"member": "Al (fcc)", "r²SCAN": -1.13, "PBEsol": -1.09, "RPBE": -0.9}, {"member": "Co (fcc)"}, {"member": "Ni (fcc)"}, {"member": "Cu (fcc)", "note": "For P in place of Cu, with one Cu vacancy, at the boundary: in this narrow cell it can travel through its periodic image, by a closed row of displaced atoms or by leaving a part of itself behind, which is no lone defect's route. Such forms, and the hops whose proposed paths do so, were set aside. For P as an interstitial, or on a site beside an interstitial Cu atom, at the boundary: in its lowest form the two sides have sheared by 0.5 Å, which one defect couldn't do to a wide boundary, so its energy depends on the cell's coverage.", "r²SCAN": -0.42, "PBEsol": -0.46, "RPBE": -0.41}, {"member": "Mo (bcc)", "r²SCAN": -0.84, "PBEsol": -0.6, "RPBE": -0.66}, {"member": "Rh (fcc)", "r²SCAN": -0.89, "PBEsol": -1.24, "RPBE": -0.8}, {"member": "W (bcc)", "note": "For P in place of W, with one W vacancy, at the boundary: in this narrow cell it can travel through its periodic image, by a closed row of displaced atoms or by leaving a part of itself behind, which is no lone defect's route. Such forms, and the hops whose proposed paths do so, were set aside, though one such form lies 0.05 eV lower in r²SCAN, at the relaxations' settings. ", "r²SCAN": -1.06, "PBEsol": -0.87, "RPBE": -0.97}, {"member": "Ir (fcc)", "r²SCAN": -0.97, "PBEsol": -1.37, "RPBE": -0.99}]}, {"quantity": "activation energy of that mover's dilute flux in the easiest direction less the perfect crystal's, in eV (with the segregation energy counted)", "methods_and_checks": [{"for": ["Al (fcc)", "Cu (fcc)", "Mo (bcc)", "Rh (fcc)", "W (bcc)", "Ir (fcc)"], "about": "r²SCAN forms and saddles in the DFT code, from a learned potential's search, with the other methods as single points on those structures, scaled to their own lattices. They're at 0 K, with one defect in a small periodic cell. Each activation energy counts from the lowest state in its own cell, so a boundary that binds the mover can have a higher one than the crystal and still carry more. H, B, C, N and O were made to travel only as interstitials. This sort missed its lab check, of activation energies in metals. Differences between guests in one metal were off by 0.41 eV, or 148% of their measured size. Differences between metals' self-diffusion were off by 0.50 eV, or 54% of their measured size. Most guests' measurements are of the triple product, which includes segregation, and were compared with the route's top over the guest in the perfect crystal. The median of three of our higher-energy boundaries stood for a polycrystal. Each was taken in its easiest direction, though a real polycrystal needs the harder ones too."}, {"for": ["Co (fcc)", "Ni (fcc)"], "about": "Each activation energy counts from the lowest state in its own cell, so a boundary that binds the mover can have a higher one than the crystal and still carry more. H, B, C, N and O were made to travel only as interstitials. This sort missed its lab check, of activation energies in metals. Differences between guests in one metal were off by 0.41 eV, or 148% of their measured size. Differences between metals' self-diffusion were off by 0.50 eV, or 54% of their measured size. Most guests' measurements are of the triple product, which includes segregation, and were compared with the route's top over the guest in the perfect crystal. The median of three of our higher-energy boundaries stood for a polycrystal. Each was taken in its easiest direction, though a real polycrystal needs the harder ones too."}], "members": [{"member": "Al (fcc)", "r²SCAN": -1.54, "PBEsol": -1.36, "RPBE": -1.28}, {"member": "Co (fcc)"}, {"member": "Ni (fcc)"}, {"member": "Cu (fcc)", "note": "For P in place of Cu, with one Cu vacancy, at the boundary: in this narrow cell it can travel through its periodic image, by a closed row of displaced atoms or by leaving a part of itself behind, which is no lone defect's route. Such forms, and the hops whose proposed paths do so, were set aside. For P as an interstitial, or on a site beside an interstitial Cu atom, at the boundary: in its lowest form the two sides have sheared by 0.5 Å, which one defect couldn't do to a wide boundary, so its energy depends on the cell's coverage.", "r²SCAN": -0.76, "PBEsol": -0.79, "RPBE": -0.71}, {"member": "Mo (bcc)", "r²SCAN": -1.31, "PBEsol": -0.99, "RPBE": -1.1}, {"member": "Rh (fcc)", "r²SCAN": -2.29, "PBEsol": -2.51, "RPBE": -2.2}, {"member": "W (bcc)", "note": "For P in place of W, with one W vacancy, at the boundary: in this narrow cell it can travel through its periodic image, by a closed row of displaced atoms or by leaving a part of itself behind, which is no lone defect's route. Such forms, and the hops whose proposed paths do so, were set aside, though one such form lies 0.05 eV lower in r²SCAN, at the relaxations' settings. ", "r²SCAN": -1.79, "PBEsol": -1.45, "RPBE": -1.58}, {"member": "Ir (fcc)", "r²SCAN": -2.33, "PBEsol": -2.6, "RPBE": -2.25}]}]}